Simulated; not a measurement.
{"material": "Fm-3m Al(110) on P-4m2 AlInAs₂(112) [zincblende (110)]", "family": "metals on semiconductors and insulators", "design": {"substrate": "AlInAs2", "film": "Al", "fit": 1}, "method": "One abrupt interface between two stoichiometric slabs in vacuum, at 0 K, with the film strained to the substrate. Indices are on the axes of each space group's standard setting. Each crystal was relaxed beforehand in r²SCAN+rVV10 in VASP. The learned potential PET-MAD ranked its faces and endings, and with D3 chose the arrangement, and but for magnetic metals and some other magnets set the film's thinning and inner displacements and each slab's far face, which DFT holds as they are. r²SCAN+rVV10 in our DFT code (PAW, 480 eV, dipole correction) relaxed up to 6 Å on each side of the interface, and the same atoms of each slab alone, for up to three pairs of endings. The values are those of the pair with the highest work of separation less the cost of its two cuts, which is the potential's less what the bare slabs gain in DFT. Band edges are those of the unstrained bulk crystals in HSE06, plus any spin–orbit shift from r²SCAN in VASP, lined up by the atoms' potentials in each slab's middle, and followed to the interface along any field there.", "check_against_measurements": {"summary": "The barriers were compared with published measurements on 249 pairs, whatever face was measured and with a pair's two barriers related by its measured gap, and were 0.45 eV off for electrons and 0.53 for holes (root mean square), with the largest misses on wide gaps. Their differences between two substrates under one metal beat predicting none, though for electrons only narrowly without the gaps of over 5 eV, but those between two metals on one substrate didn't: they were 0.44 eV off against 0.38, though 70% of those measured at 0.2 eV or more had the right sign. The works were compared with those of 62 pairs, mostly from liquid drops on ceramics or glass and then raised by 28% (the median by which the solid metals' calculated surface energies exceed their liquids' measured surface tensions), and were 0.76 J/m² too high on average, most of all on nitrides, SiC and diamond, and their differences were worse than predicting none (1.04 against 0.54 J/m²). The dipole is unchecked. Where two metals' barriers were calculated to differ by 0.65 eV or more, the measured difference was typically a third of that, so a ranking of metals is the calculation's, and may not hold in real contacts. The 25 electron barriers that were calculated at 0.6 eV or less, with 1.5 eV or more for holes, were 0.5 eV too low on average. About a fifth of the library was added after this comparison: most of its magnets, ordered alloys and semimetals, every crystal of over 24 atoms, and those with Pr, Nd or a noble gas. Eleven electron barriers with those metals, seven of them Cr's, were then 0.77 eV off, or 0.43 without Cr on BN, which was 2.2 eV too low. Three more were stopped unfinished.", "properties": {"electron barrier": {"bar": "missed, with an error in a change of substrate of 0.63 eV, against a bar of 0.40 and 1.31 for predicting no change", "least_change_taken_as_resolved": "0.65 eV"}, "hole barrier": {"bar": "missed, with an error in a change of substrate of 0.80 eV, against a bar of 0.40 and 1.71 for predicting no change", "least_change_taken_as_resolved": "0.8 eV"}}, "failed": {"a barrier's change between two metals on one substrate": "an error of 0.44 eV, against a bar of 0.40 and 0.38 for predicting no change", "work of separation": "an error in a change of 1.04 J/m², against a bar of 0.45 and 0.54 for predicting no change"}}, "known_limit": "Against measurements of liquid metals on crystals with a gap, this method's works of separation did worse than predicting no change. They are those of ideal, clean faces, and can be many times the measured ones, above all on diamond, SiC and nitrides.", "warnings": ["AlInAs₂ is a small ordered cell, which stands for a crystal whose mixed atoms are usually disordered. Its gap and band edges may differ from a random one's by a few tenths of an eV.", "Nothing tests how far the two crystals would react in time, or whether this interface could be grown. Other faces, endings or oxygen contents can give very different values."], "substrate": {"formula": "AlInAs2", "space_group": "P-4m2", "lattice_lengths_A": [4.14, 4.14, 5.898], "face": "(112)", "cells_in_the_ending": 1, "outer_planes_before_relaxing": "AlInAs₂, AlInAs₂ at 2.2 Å", "on_the_relaxed_bare_face": "each element's outermost atom lies at a depth of 0.0 Å for As, 0.7 Å for In and 0.8 Å for Al", "hse06_gap_eV": 1.4, "r2scan_rvv10_gap_without_spin_orbit_coupling_eV": 1.22, "spin_orbit_coupling_included": true, "bare_ionisation_energy_eV": 5.35, "bare_electron_affinity_eV": 3.95}, "film": {"formula": "Al", "space_group": "Fm-3m", "lattice_lengths_A": [3.978, 3.978, 3.978], "face": "(110)", "cells_in_the_ending": 1, "outer_planes_before_relaxing": "Al, Al at 1.4 Å, Al at 2.8 Å", "note": "The lattice lengths are the unstrained crystal's, and the bare levels the strained film's.", "bare_work_function_eV": 4.05}, "fit": "9 cells of Al(110) on 2 of AlInAs₂(112), with [1-1-4] along [11-1], in 97.3 Å² and 169 atoms; the film is strained by −1.5% and −1.9% in the plane and +1.9% along its normal", "values": {"electron_barrier_eV": 0.58, "hole_barrier_eV": 0.82, "work_of_separation_J_per_m2": 0.95, "shortest_distance_across_A": 2.45, "interface_dipole_eV": -0.47}, "standard_errors": {}, "definitions": {"electron_barrier_eV": "The substrate's conduction edge less the Fermi level.", "hole_barrier_eV": "The Fermi level less the substrate's valence edge.", "work_of_separation_J_per_m2": "The energy to part the interface into two relaxed slabs, with the film still strained.", "shortest_distance_across_A": "The shortest distance between an atom of the substrate and one of the film.", "interface_dipole_eV": "How far joining raises the film's levels against the substrate's, from where a common vacuum level puts them."}, "search": ["the learned potential PET-MAD, with D3's dispersion, relaxed 32 placings, and has a work of separation of 1.15 J/m² for this one", "AlInAs₂ ends, before relaxing and in one cell of its face, in AlInAs₂, AlInAs₂ at 2.2 Å", "AlInAs₂'s indices are on its ordered cell's axes, and its (112) is the (110) face of its parent zincblende"], "other_endings": [], "bonding": "shortest distance across 2.45 Å (Al–As, the film's atom first); contacts within 1.17 times their covalent radii and 0.7 Å of both atoms' shortest: Al–As 6.2 per nm² at 2.45–2.76 Å, Al–Al 2.1 per nm² at 2.60–2.73 Å, Al–In 4.1 per nm² at 2.82–3.05 Å", "structure": {"cell_A": [[0.0, 8.311, 0.0], [-11.709, 0.0, 0.0], [0.0, 0.0, 48.0]], "symbols": "As In Al As As In Al As As In Al As As In Al As As In Al As As In Al As As In Al As As In Al As As In Al As As In Al As As In Al As As In Al As As In Al As As In Al As As In Al As As In Al As As In Al As As In Al As As In Al As As In Al As As In Al As As In Al As Al Al Al Al Al Al Al Al Al Al Al Al Al Al Al Al Al Al Al Al Al Al Al Al Al Al Al Al Al Al Al Al Al Al Al Al Al Al Al Al Al Al Al Al Al Al Al Al Al Al Al Al Al Al Al Al Al Al Al Al Al Al Al Al Al Al Al Al Al Al Al Al Al Al Al Al Al Al Al Al Al", "substrate_atoms": 88, "positions_from_the_learned_potential_A": [[-1.55, 1.82, 6.64], [-6.28, 4.05, 7.4], [-0.43, 8.14, 7.44], [-1.75, 6.2, 6.81], [-4.4, 8.08, 8.96], [-2.91, 1.93, 8.91], [-2.93, 6.1, 8.97], [-4.37, 4.1, 9.15], [-1.48, 6.02, 11.0], [-5.88, 8.2, 11.14], [-5.87, 4.03, 11.13], [-1.5, 2.05, 11.17], [-4.39, 3.96, 13.1], [-2.93, 6.12, 13.19], [-2.93, 1.97, 13.19], [-4.39, 8.29, 13.27], [-1.46, 1.9, 15.17], [-0.0, 4.06, 15.26], [-5.85, 8.22, 15.26], [-1.46, 6.23, 15.35], [-4.39, 8.14, 17.25], [-2.93, 2.0, 17.34], [-2.93, 6.16, 17.34], [-4.39, 4.17, 17.43], [-1.46, 6.08, 19.33], [-5.85, 8.25, 19.42], [-0.0, 4.09, 19.42], [-1.46, 2.11, 19.51], [-4.39, 4.02, 21.41], [-2.93, 6.19, 21.5], [-2.93, 2.03, 21.5], [-4.39, 0.04, 21.58], [-1.46, 2.0, 23.47], [-5.84, 4.09, 23.58], [-5.87, 8.25, 23.56], [-1.44, 6.3, 23.67], [-4.44, 8.18, 25.55], [-2.92, 1.97, 25.63], [-3.0, 6.2, 25.57], [-4.37, 4.19, 25.75], [-1.64, 5.93, 27.59], [-5.46, 0.08, 28.01], [-5.8, 4.59, 27.74], [-1.5, 1.89, 27.88], [-7.4, 1.82, 6.64], [-0.42, 4.05, 7.4], [-6.29, 8.14, 7.44], [-7.6, 6.2, 6.81], [-10.25, 8.08, 8.96], [-8.76, 1.93, 8.91], [-8.78, 6.1, 8.97], [-10.23, 4.1, 9.15], [-7.33, 6.02, 11.0], [-0.02, 8.2, 11.14], [-0.01, 4.03, 11.13], [-7.36, 2.05, 11.17], [-10.25, 3.96, 13.1], [-8.78, 6.12, 13.19], [-8.78, 1.97, 13.19], [-10.25, 8.29, 13.27], [-7.32, 1.9, 15.17], [-5.85, 4.06, 15.26], [0.0, 8.22, 15.26], [-7.32, 6.23, 15.35], [-10.25, 8.14, 17.25], [-8.78, 2.0, 17.34], [-8.78, 6.16, 17.34], [-10.25, 4.17, 17.43], [-7.32, 6.08, 19.33], [0.0, 8.25, 19.42], [-5.85, 4.09, 19.42], [-7.32, 2.11, 19.51], [-10.25, 4.02, 21.41], [-8.78, 6.19, 21.5], [-8.78, 2.03, 21.5], [-10.25, 0.04, 21.58], [-7.31, 1.93, 23.49], [-11.67, 4.14, 23.58], [-0.04, 0.0, 23.52], [-7.31, 6.25, 23.66], [-10.27, 8.23, 25.5], [-8.73, 2.05, 25.69], [-8.83, 6.27, 25.6], [-10.2, 4.21, 25.77], [-7.36, 6.48, 27.53], [-11.58, 7.9, 27.72], [-0.13, 3.99, 27.6], [-7.23, 2.51, 27.9], [-11.26, 4.14, 41.36], [-0.2, 6.44, 40.0], [-9.96, 7.83, 38.53], [-0.21, 6.44, 37.13], [-11.27, 4.14, 35.67], [-0.2, 6.45, 34.26], [-11.25, 4.14, 32.87], [-0.25, 6.45, 31.45], [-11.15, 4.15, 30.08], [-2.15, 5.06, 41.36], [-2.8, 7.37, 40.0], [-0.85, 0.44, 38.53], [-2.81, 7.37, 37.13], [-2.16, 5.06, 35.67], [-2.83, 7.38, 34.23], [-2.17, 5.09, 32.88], [-2.85, 7.43, 31.24], [-2.12, 5.15, 29.93], [-0.85, 0.44, 41.36], [-1.5, 2.75, 40.0], [-11.26, 4.14, 38.53], [-1.51, 2.75, 37.13], [-0.86, 0.44, 35.67], [-1.52, 2.76, 34.24], [-0.88, 0.46, 32.89], [-1.47, 2.84, 31.41], [-0.85, 0.55, 30.17], [-4.75, 5.98, 41.36], [-5.41, 8.29, 40.0], [-3.46, 1.37, 38.53], [-5.41, 8.29, 37.13], [-4.76, 5.98, 35.67], [-5.4, 8.28, 34.23], [-4.75, 5.97, 32.79], [-5.45, 8.19, 31.25], [-4.78, 5.85, 29.89], [-3.45, 1.37, 41.36], [-4.11, 3.67, 40.0], [-2.15, 5.06, 38.53], [-4.11, 3.67, 37.13], [-3.46, 1.37, 35.67], [-4.11, 3.67, 34.24], [-3.48, 1.35, 32.78], [-4.02, 3.68, 31.34], [-3.36, 1.48, 29.75], [-7.36, 6.91, 41.36], [-8.01, 0.9, 40.0], [-6.06, 2.29, 38.53], [-8.01, 0.9, 37.13], [-7.36, 6.91, 35.67], [-8.01, 0.9, 34.25], [-7.35, 6.91, 32.86], [-7.99, 0.85, 31.33], [-7.52, 6.77, 29.96], [-6.06, 2.29, 41.36], [-6.71, 4.6, 40.0], [-4.76, 5.98, 38.53], [-6.71, 4.6, 37.13], [-6.06, 2.29, 35.67], [-6.69, 4.59, 34.24], [-6.04, 2.26, 32.84], [-6.7, 4.56, 31.39], [-5.92, 2.27, 30.06], [-9.96, 7.83, 41.36], [-10.61, 1.83, 40.0], [-8.66, 3.21, 38.53], [-10.61, 1.83, 37.13], [-9.97, 7.83, 35.67], [-10.61, 1.83, 34.25], [-9.96, 7.83, 32.85], [-10.55, 1.84, 31.4], [-10.03, 7.8, 30.05], [-8.66, 3.21, 41.36], [-9.31, 5.52, 40.0], [-7.36, 6.91, 38.53], [-9.31, 5.52, 37.13], [-8.66, 3.21, 35.67], [-9.31, 5.52, 34.26], [-8.63, 3.19, 32.87], [-9.31, 5.5, 31.44], [-8.6, 3.17, 29.96]], "relaxed_positions_A": [[-1.55, 1.82, 6.64], [-6.28, 4.05, 7.4], [-0.43, 8.14, 7.44], [-1.75, 6.2, 6.81], [-4.4, 8.08, 8.96], [-2.91, 1.93, 8.91], [-2.93, 6.1, 8.97], [-4.37, 4.1, 9.15], [-1.48, 6.02, 11.0], [-5.88, 8.2, 11.14], [-5.87, 4.03, 11.13], [-1.5, 2.05, 11.17], [-4.39, 3.96, 13.1], [-2.93, 6.12, 13.19], [-2.93, 1.97, 13.19], [-4.39, 8.29, 13.27], [-1.46, 1.9, 15.17], [0.0, 4.06, 15.26], [-5.85, 8.22, 15.26], [-1.46, 6.23, 15.35], [-4.39, 8.14, 17.25], [-2.93, 2.0, 17.34], [-2.93, 6.16, 17.34], [-4.39, 4.17, 17.43], [-1.46, 6.08, 19.33], [-5.85, 8.25, 19.42], [0.0, 4.09, 19.42], [-1.46, 2.11, 19.51], [-4.39, 4.02, 21.41], [-2.93, 6.19, 21.5], [-2.93, 2.03, 21.5], [-4.39, 0.04, 21.58], [-1.47, 1.99, 23.47], [-5.84, 4.09, 23.59], [-5.88, 8.25, 23.56], [-1.45, 6.28, 23.65], [-4.44, 8.18, 25.55], [-2.93, 1.98, 25.63], [-2.99, 6.19, 25.57], [-4.38, 4.19, 25.77], [-1.63, 5.94, 27.58], [-5.4, 0.01, 28.03], [-5.84, 4.59, 27.75], [-1.5, 1.88, 27.85], [-7.4, 1.82, 6.64], [-0.42, 4.05, 7.4], [-6.29, 8.14, 7.44], [-7.6, 6.2, 6.81], [-10.25, 8.08, 8.96], [-8.76, 1.93, 8.91], [-8.78, 6.1, 8.97], [-10.23, 4.1, 9.15], [-7.33, 6.02, 11.0], [-0.02, 8.2, 11.14], [-0.01, 4.03, 11.13], [-7.36, 2.05, 11.17], [-10.25, 3.96, 13.1], [-8.78, 6.12, 13.19], [-8.78, 1.97, 13.19], [-10.25, 8.29, 13.27], [-7.32, 1.9, 15.17], [-5.85, 4.06, 15.26], [0.0, 8.22, 15.26], [-7.32, 6.23, 15.35], [-10.25, 8.14, 17.25], [-8.78, 2.0, 17.34], [-8.78, 6.16, 17.34], [-10.25, 4.17, 17.43], [-7.32, 6.08, 19.33], [0.0, 8.25, 19.42], [-5.85, 4.09, 19.42], [-7.32, 2.11, 19.51], [-10.25, 4.02, 21.41], [-8.78, 6.19, 21.5], [-8.78, 2.03, 21.5], [-10.25, 0.04, 21.58], [-7.32, 1.93, 23.48], [-11.67, 4.12, 23.59], [-0.05, -0.01, 23.52], [-7.32, 6.25, 23.65], [-10.27, 8.22, 25.48], [-8.72, 2.02, 25.68], [-8.83, 6.25, 25.6], [-10.2, 4.19, 25.77], [-7.38, 6.49, 27.53], [-11.57, 7.92, 27.7], [-0.14, 3.99, 27.6], [-7.28, 2.52, 27.91], [-11.24, 4.14, 41.45], [-0.18, 6.44, 40.09], [-9.94, 7.83, 38.61], [-0.19, 6.44, 37.21], [-11.25, 4.13, 35.76], [-0.19, 6.45, 34.34], [-11.23, 4.13, 32.93], [-0.23, 6.46, 31.51], [-11.15, 4.17, 30.1], [-2.13, 5.06, 41.45], [-2.79, 7.37, 40.09], [-0.84, 0.44, 38.61], [-2.79, 7.36, 37.21], [-2.14, 5.06, 35.76], [-2.82, 7.37, 34.34], [-2.16, 5.08, 32.94], [-2.83, 7.43, 31.32], [-2.11, 5.18, 29.92], [-0.83, 0.44, 41.45], [-1.48, 2.75, 40.09], [-11.24, 4.13, 38.61], [-1.49, 2.75, 37.21], [-0.84, 0.44, 35.76], [-1.5, 2.75, 34.36], [-0.87, 0.47, 32.97], [-1.47, 2.84, 31.48], [-0.83, 0.56, 30.18], [-4.74, 5.98, 41.45], [-5.39, 8.29, 40.09], [-3.44, 1.36, 38.61], [-5.39, 8.29, 37.21], [-4.74, 5.98, 35.76], [-5.39, 8.29, 34.32], [-4.74, 5.96, 32.87], [-5.43, 8.22, 31.32], [-4.76, 5.85, 29.91], [-3.43, 1.36, 41.45], [-4.09, 3.67, 40.09], [-2.14, 5.06, 38.61], [-4.09, 3.67, 37.21], [-3.44, 1.36, 35.76], [-4.1, 3.67, 34.34], [-3.46, 1.36, 32.87], [-4.02, 3.67, 31.36], [-3.35, 1.44, 29.77], [-7.34, 6.91, 41.45], [-7.99, 0.9, 40.09], [-6.04, 2.29, 38.61], [-7.99, 0.9, 37.21], [-7.34, 6.9, 35.76], [-7.99, 0.91, 34.34], [-7.35, 6.91, 32.91], [-7.98, 0.87, 31.4], [-7.5, 6.8, 29.96], [-6.04, 2.29, 41.45], [-6.69, 4.6, 40.09], [-4.74, 5.98, 38.61], [-6.69, 4.59, 37.21], [-6.04, 2.29, 35.76], [-6.67, 4.59, 34.33], [-6.02, 2.26, 32.9], [-6.68, 4.56, 31.44], [-5.91, 2.27, 30.02], [-9.94, 7.83, 41.45], [-10.59, 1.83, 40.09], [-8.64, 3.21, 38.61], [-10.59, 1.82, 37.21], [-9.95, 7.83, 35.76], [-10.59, 1.83, 34.33], [-9.95, 7.84, 32.92], [-10.55, 1.84, 31.45], [-10.01, 7.82, 30.04], [-8.64, 3.21, 41.45], [-9.29, 5.52, 40.09], [-7.34, 6.9, 38.61], [-9.29, 5.52, 37.21], [-8.65, 3.21, 35.76], [-9.29, 5.52, 34.35], [-8.62, 3.19, 32.93], [-9.29, 5.51, 31.47], [-8.63, 3.19, 29.95]], "largest_force_eV_per_A": 0.025}, "run_times": ["structure search with the learned potential PET-MAD and D3 (169 atoms): 312 s on 16 vCPUs (AMD EPYC).", "r²SCAN+rVV10 potentials and edges of a bulk crystal in our DFT code (4 atoms): 4 s on 16 vCPUs (AMD EPYC).", "HSE06 band edges of a bulk crystal in our DFT code (4 atoms): 7 s on 16 vCPUs (AMD EPYC).", "r²SCAN+rVV10 relaxation of a slab in our DFT code, 3 runs (81 to 169 atoms): 26 to 279 s each on 16 vCPUs (AMD EPYC, Intel Xeon).", "r²SCAN+rVV10 single point of a slab in our DFT code, 3 runs (81 to 169 atoms): 34 to 325 s each on 16 vCPUs (AMD EPYC)."]}